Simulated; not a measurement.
{"property": "how strain changes a point defect's energies", "host": "monoclinic ZrO2", "formula": "ZrO2", "defect": "S on a site of O", "symbol": "S_O", "method": "Plane-wave PAW DFT, in a supercell of 144 sites with one k-point away from Γ, Gaussian smearing of 0.01 eV and no symmetry, at 0 K and without vibrations, dispersion or spin–orbit coupling. Each charge starts from its own lowest site, structure and spin, which a search of many sites, rebonded shapes and random moves had found in r²SCAN and HSE06, without strain. HSE06 relaxed the atoms to 0.005 eV/Å without strain, and to 0.01 at each strain of the series. DD-r²SCAN, r²SCAN and HSEsol each moved the atoms again, without strain. Each method has its own lattice and elastic constants, and its cutoff's middle is 510 eV in HSE06, 570 eV in DD-r²SCAN, 570 eV in r²SCAN and 570 eV in HSEsol. DD-r²SCAN is a dielectric-dependent global hybrid on r²SCAN, whose 20.6% of exact exchange is the inverse of r²SCAN's optical permittivity. Each relaxed cell was searched for lower electronic states, with an open shell's net spin held. A strained one starts from the unstrained structure and magnetic order, so another form may come lower under strain. Dipoles come from the stress less the perfect supercell's, averaged over the defect's own symmetry. Charged formation energies have Kumagai and Oba's correction, with r²SCAN's static permittivity and its slope in the strain. Their dipoles take the band edge's own slope, in place of the program's estimated offset.", "known_error": "Against measurements, and as a share of their mean size, HSE06 missed the volumes of 12 dopants in Si, Ge, GaAs and diamond by 20% on average, the pressure shifts of 16 levels in Si, Ge, GaAs and InP by 19%, and the traceless dipoles of 6 defects in Si and diamond by 26%, with every clear sign right. Most of those levels' shifts are largely the band's own. No other host was checked, and so no oxide or nitride.", "definitions": "Strain and stress are positive in tension. The conventional cell's a lies along x and its b in the plane of x and y, and tensors are listed as xx, yy, zz, yz, xz and xy. The elastic dipole is minus the formation energy's slope in the strain, with the atoms' chemical potentials fixed. The relaxation volume is that energy's slope in the pressure, where 1 Å³ is 6.24 meV/GPa. It's the crystal's change of volume at a fixed number of sites. An atom's listed neighbours are only its nearest, and may leave out bonds that are over about a tenth longer. A charged defect's values depend on where its electrons go, and have the Fermi level tied to the valence band's top unless they name the conduction band. Where a strain splits either edge, dipoles and slopes take its mean, while the series takes the highest valence state and the lowest conduction one. Under biaxial strain the crystal is a film on the named plane with a free face, and under uniaxial stress a bar along the named direction with free sides, both by linear elasticity. The values hold only for the printed form and its copies under the host's symmetry. Any form on an unlike site or along an unlike bond wasn't strained, though it can lie close in energy and have slopes of the other sign.", "notes": ["By the search it can also take the charge +6, at which it wasn't strained.", "All the methods share a supercell and k-point that needn't have the host's symmetry. Where an unpaired electron has nearly equal orbitals to choose from, that can pick one or turn the dipole.", "r²SCAN has no value for the charge -1, since a carrier spread over the supercell."], "host_crystal": {"space_group": "P2_1/c", "a_b_c_Å": {"HSE06": [5.15, 5.197, 5.323], "DD-r²SCAN": [5.135, 5.199, 5.305], "r²SCAN": [5.153, 5.225, 5.33], "HSEsol": [5.11, 5.179, 5.268]}, "β_in_HSE06_degrees": 99.6, "volume_per_atom_Å3": {"HSE06": 11.71, "DD-r²SCAN": 11.65, "r²SCAN": 11.8, "HSEsol": 11.46}, "bulk_modulus_GPa": {"HSE06": 203, "DD-r²SCAN": 185, "r²SCAN": 176, "HSEsol": 183}, "elastic_constants_in_HSE06_GPa": {"C11": 344, "C12": 177, "C13": 107, "C15": 45, "C22": 393, "C23": 170, "C25": -6, "C33": 293, "C35": 1, "C44": 87, "C46": -10, "C55": 92, "C66": 130}, "band_gap_eV": {"HSE06": 5.3, "DD-r²SCAN": 6.02, "r²SCAN": 4.15, "HSEsol": 5.23}, "gap_under_pressure_meV_per_GPa": {"HSE06": -3.6, "DD-r²SCAN": 1.9, "r²SCAN": 0.8, "HSEsol": 6.7}, "dipole_to_add_per_unit_charge_for_the_conduction_band_in_HSE06_eV": [0.1, 3.7, -3.5, 0.0, -2.1, 0.0]}, "states": [{"charge": 2, "net_spin_μB": 0, "structure_in_HSE06": {"point_group_within_0.1_Å": "1", "in_words": "One S lies between the sites, with 1 O at 1.68 Å. A site of O, which in the perfect crystal has 3 neighbours at a mean 2.08 Å, is empty, with 3 Zr at 2.27 to 2.34 Å from its middle.", "nearest_atoms_Å": ["S 0.11 0.21 -0.67", "O 0.24 -0.97 -1.85", "Zr 0.69 0.54 2.65", "Zr 1.25 -1.94 -0.07", "Zr -2.10 0.98 0.33"]}, "Bader_charges_and_volumes_in_HSE06": "S -0.06 e and 17.2 Å³; the perfect host's O -1.36 e and 12.7 Å³; the perfect host's Zr +2.73 e and 9.8 Å³", "elastic_dipole_eV": {"HSE06": [9.5, 16.7, 8.4, -1.9, 3.0, -1.5], "DD-r²SCAN": [8.9, 17.2, 6.2, -2.2, 3.3, -1.7], "r²SCAN": [9.0, 16.4, 6.3, -2.1, 3.1, -1.3], "HSEsol": [7.7, 16.3, 5.1, -2.1, 3.5, -1.5]}, "relaxation_volume_Å3": {"HSE06": 7.4, "DD-r²SCAN": 5.6, "r²SCAN": 6.2, "HSEsol": 4.6}, "relaxation_volume_with_the_Fermi_level_at_the_conduction_band_Å3": {"HSE06": 6.2, "DD-r²SCAN": 6.2, "r²SCAN": 6.4, "HSEsol": 6.8}, "slopes_of_the_formation_energy": {"meV_per_%_of_biaxial_strain": {"(0 0 1)": {"HSE06": -169, "DD-r²SCAN": -186, "r²SCAN": -179, "HSEsol": -179}}, "meV_per_%_of_strain_under_uniaxial_stress": {"[1 0 0]": {"HSE06": -2, "DD-r²SCAN": 7, "r²SCAN": 1, "HSEsol": 14}}}}, {"charge": 0, "net_spin_μB": 0, "structure_in_HSE06": {"point_group_within_0.1_Å": "1", "in_words": "One S has 2 Zr at 2.39 to 2.40 Å, 1 Zr at 2.56 Å, 4 O at 2.68 to 2.82 Å and 1 Zr at 3.04 Å, and lies 0.77 Å from a site of O, which in the perfect crystal has 3 neighbours at a mean 2.08 Å. The host's other largest moves are O by 0.43 Å and O by 0.36 Å.", "nearest_atoms_Å": ["S 0.00 0.00 0.00", "Zr -2.24 -0.82 0.25", "Zr 1.08 2.12 -0.25", "Zr 0.48 -0.33 2.50", "O -1.01 -2.46 -0.36", "O 2.05 0.90 1.51", "O 0.34 1.50 -2.29", "O 1.62 -1.90 1.31", "Zr 1.33 -0.23 -2.73"]}, "Bader_charges_and_volumes_in_HSE06": "S -1.14 e and 20.5 Å³", "elastic_dipole_eV": {"HSE06": [9.0, 18.7, -1.7, -3.1, 3.1, 7.5], "DD-r²SCAN": [8.6, 18.2, -2.8, -3.0, 3.5, 7.6], "r²SCAN": [8.4, 17.4, -2.3, -2.8, 3.3, 7.2], "HSEsol": [8.0, 16.7, -2.9, -2.8, 3.6, 7.4]}, "relaxation_volume_Å3": {"HSE06": 3.6, "DD-r²SCAN": 1.1, "r²SCAN": 1.5, "HSEsol": 0.8}, "slopes_of_the_formation_energy": {"meV_per_%_of_biaxial_strain": {"(0 0 1)": {"HSE06": -280, "DD-r²SCAN": -284, "r²SCAN": -269, "HSEsol": -263}}, "meV_per_%_of_strain_under_uniaxial_stress": {"[1 0 0]": {"HSE06": -2, "DD-r²SCAN": 13, "r²SCAN": 8, "HSEsol": 10}}}}, {"charge": -1, "net_spin_μB": 1, "structure_in_HSE06": {"point_group_within_0.04_Å": "1", "in_words": "One S has 3 Zr at 2.38 to 2.56 Å, 4 O at 2.67 to 2.84 Å and 1 Zr at 3.06 Å, and lies 0.76 Å from a site of O, which in the perfect crystal has 3 neighbours at a mean 2.08 Å. The host's other largest moves are O by 0.42 Å, O by 0.33 Å and Zr by 0.33 Å. The largest moments, in μB, are 0.38 on Zr.", "nearest_atoms_Å": ["S 0.00 0.00 0.00", "Zr 1.11 2.10 -0.23", "Zr -2.23 -0.90 0.28", "Zr 0.50 -0.33 2.49", "O -0.92 -2.48 -0.41", "O 2.08 0.89 1.51", "O 0.38 1.50 -2.29", "O 1.66 -1.90 1.30", "Zr 1.36 -0.23 -2.72"]}, "Bader_charges_and_volumes_in_HSE06": "S -1.15 e and 20.6 Å³", "elastic_dipole_eV": {"HSE06": [13.1, 19.0, -0.5, -2.6, 0.6, 5.0], "DD-r²SCAN": [13.7, 18.5, 0.5, -2.5, 0.8, 4.8], "HSEsol": [13.1, 17.0, 0.4, -2.3, 0.8, 5.1]}, "relaxation_volume_Å3": {"HSE06": 5.8, "DD-r²SCAN": 5.3, "HSEsol": 5.2}, "relaxation_volume_with_the_Fermi_level_at_the_conduction_band_Å3": {"HSE06": 6.4, "DD-r²SCAN": 5.0, "HSEsol": 4.1}, "slopes_of_the_formation_energy": {"meV_per_%_of_biaxial_strain": {"(0 0 1)": {"HSE06": -324, "DD-r²SCAN": -315, "HSEsol": -294}}, "meV_per_%_of_strain_under_uniaxial_stress": {"[1 0 0]": {"HSE06": -52, "DD-r²SCAN": -51, "HSEsol": -54}}}}], "levels": [{"transition": "(+2/0)", "above_the_valence_band_eV": {"HSE06": 2.17, "DD-r²SCAN": 2.44, "r²SCAN": 1.35, "HSEsol": 2.17}, "growth_of_its_distance_from_the_valence_band_meV_per_GPa": {"HSE06": -12, "DD-r²SCAN": -14, "r²SCAN": -14, "HSEsol": -12}, "growth_of_its_distance_from_the_conduction_band_meV_per_GPa": {"HSE06": 8, "DD-r²SCAN": 16, "r²SCAN": 15, "HSEsol": 18}}, {"transition": "(0/-1)", "above_the_valence_band_eV": {"HSE06": 5.1, "DD-r²SCAN": 5.57, "HSEsol": 5.13}, "growth_of_its_distance_from_the_valence_band_meV_per_GPa": {"HSE06": 13, "DD-r²SCAN": 26, "HSEsol": 27}, "growth_of_its_distance_from_the_conduction_band_meV_per_GPa": {"HSE06": -17, "DD-r²SCAN": -24, "HSEsol": -20}}], "agreement_of_the_methods": "Each of the defect's volumes and slopes has 3 to 4 methods. Of the 15 that aren't close to zero, they differ on the sign of 2 (the uniaxial slope for the charge +2 on [1 0 0] and the uniaxial slope for the charge 0 on [1 0 0]), and their range is a median 30% of the largest size. They differ on the order of the charges' volumes.", "series_in_HSE06": {"hydrostatic_pressure": {"volume_change_%": [-1.5, 0.0, 1.5], "pressure_GPa": [2.91, 0.0, -3.05], "band_gap_eV": [5.294, 5.296, 5.311], "charge_+2": {"change_in_formation_energy_meV": [124, 0, -156], "the_same_at_the_conduction_band_meV": [119, 0, -127], "mean_distance_from_S_to_its_1_nearest_O_Å": [1.678, 1.679, 1.68]}, "charge_0": {"change_in_formation_energy_meV": [54, 0, -86], "mean_distance_from_S_to_its_3_nearest_Zr_Å": [2.452, 2.45, 2.444]}, "charge_-1": {"change_in_formation_energy_meV": [107, 0, -121], "mean_distance_from_S_to_its_3_nearest_Zr_Å": [2.456, 2.452, 2.445]}, "(+2/0)_above_the_valence_band_eV": [2.134, 2.168, 2.204], "(0/-1)_above_the_valence_band_eV": [5.157, 5.105, 5.07]}, "biaxial_strain_on_(0 0 1)": {"strain_%": [-2.0, -1.0, 0.0, 1.0, 2.0], "stress_GPa": [-8.19, -4.09, 0.0, 3.97, 7.74], "volume_change_per_unit_strain": 1.05, "band_gap_eV": [5.553, 5.396, 5.296, 5.226, 5.17], "rise_of_the_valence_top_beyond_its_mean_slope_meV": [-42, -12, 0, -10, -36], "charge_+2": {"change_in_formation_energy_meV": [305, 155, 0, -178, -378], "the_same_at_the_conduction_band_meV": [819, 355, 0, -319, -630], "mean_distance_from_S_to_its_1_nearest_O_Å": [1.677, 1.678, 1.679, 1.68, 1.681]}, "charge_0": {"change_in_formation_energy_meV": [628, 293, 0, -272, -530], "mean_distance_from_S_to_its_3_nearest_Zr_Å": [2.429, 2.44, 2.45, 2.46, 2.47]}, "charge_-1": {"change_in_formation_energy_meV": [738, 344, 0, -309, -596], "mean_distance_from_S_to_its_3_nearest_Zr_Å": [2.426, 2.441, 2.452, 2.463, 2.472]}, "(+2/0)_above_the_valence_band_eV": [2.33, 2.237, 2.168, 2.122, 2.092], "(0/-1)_above_the_valence_band_eV": [5.215, 5.156, 5.105, 5.068, 5.039]}, "uniaxial_stress_along_[1 0 0]": {"strain_%": [-1.0, 0.0, 1.0], "stress_GPa": [-2.3, 0.0, 2.43], "volume_change_per_unit_strain": 0.47, "band_gap_eV": [5.296, 5.296, 5.285], "charge_+2": {"change_in_formation_energy_meV": [1, 0, -7], "the_same_at_the_conduction_band_meV": [1, 0, -29], "mean_distance_from_S_to_its_1_nearest_O_Å": [1.678, 1.679, 1.68]}, "charge_0": {"change_in_formation_energy_meV": [-4, 0, -7], "mean_distance_from_S_to_its_3_nearest_Zr_Å": [2.453, 2.45, 2.447]}, "charge_-1": {"change_in_formation_energy_meV": [48, 0, -56], "mean_distance_from_S_to_its_3_nearest_Zr_Å": [2.455, 2.452, 2.45]}, "(+2/0)_above_the_valence_band_eV": [2.166, 2.168, 2.169], "(0/-1)_above_the_valence_band_eV": [5.157, 5.105, 5.055]}}, "run_times": ["HSE06 relaxation and search for lower states of the perfect supercell, in the DFT code (144 atoms): 37 s on one H200.", "HSE06 relaxation and search for lower states, in the DFT code, 3 runs (144 atoms): 36 to 51 s each on one H100.", "HSE06 relaxations and searches for lower states under strain of the perfect supercell, in the DFT code, 2 runs (144 atoms): 54 to 107 s each on one H100.", "HSE06 relaxations and searches for lower states under strain of the perfect supercell, in the DFT code (144 atoms): 51 s on one H200.", "HSE06 relaxations and searches for lower states under strain, in the DFT code, 3 runs (144 atoms): 247 to 276 s each on one H100.", "DD-r²SCAN relaxation and search for lower states of the perfect supercell, in the DFT code (144 atoms): 49 s on one H200.", "DD-r²SCAN relaxation and search for lower states, in the DFT code, 3 runs (144 atoms): 47 to 74 s each on one H100.", "r²SCAN relaxation and search for lower states of the perfect supercell, in the DFT code (144 atoms): 147 s on 8 vCPUs (AMD EPYC).", "r²SCAN relaxation and search for lower states, in the DFT code, 3 runs (144 atoms): 247 to 649 s each on 8 vCPUs (AMD EPYC, Intel Xeon).", "HSEsol relaxation and search for lower states of the perfect supercell, in the DFT code (144 atoms): 46 s on one H200.", "HSEsol relaxation and search for lower states, in the DFT code, 3 runs (144 atoms): 52 to 58 s each on one H100."]}